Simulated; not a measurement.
{"formula": "SrTiF6", "space_group": "R-3", "property": "band gap", "method": {"name": "HSE06, without phonons or spin–orbit coupling, but for the values that name the coupling", "program": "dft", "known_error": "We have no test on such crystals, and in our tests on other compounds of early transition metals HSE06 was usually wider than the measured gap, mostly an edge of absorption, by 0.4 to 1.0 eV."}, "notes": ["HSE06's band edges were sought on its k-mesh, at points where the ground state's bands lie at or near their edges, and where its own levels pointed to a narrower gap. So a place that symmetry doesn't fix is usually taken from those bands, and is only rough.", "Coordinates of k are in the reciprocal axes of the conventional cell."], "values": {"band_gap_eV": 7.24, "gap_type": "indirect", "valence_top_at": "zone-boundary point k = (0.5, 0, 0.5)", "conduction_bottom_at": "zone-boundary point k = (0, 0.5, 1)", "least_direct_gap_eV": 7.3, "least_direct_gap_at": "near k = (0.15, 0.19, 0.47)", "band_gap_with_spin_orbit_eV": 7.24}, "structure": {"cell": {"a": 5.594, "c": 15.029}, "sites": [["Sr", "3a", 0, 0, 0], ["Ti", "3b", 0, 0, 0.5], ["F", "18f", 0.0492, 0.4074, 0.2389]], "relaxed_in": "r²SCAN", "starting_structure": "a guess, made by putting other elements into another crystal's structure, and relaxing or resizing it with learned potentials"}, "ground_state": {"method": "r²SCAN", "program": "dft", "energy_above_hull_meV_per_atom": 13, "band_gap_eV": 5.56, "magnetic_order": "none"}, "notes_on_the_results": {"notes": ["Spin–orbit coupling doesn't change the gap in r²SCAN on this structure, and so is taken not to change HSE06's.", "The remaining notes are on the crystal's structure and ground state.", "The crystal lies 13 meV per atom above another structure of this formula, one built by analogy with a form of BaTiF₆, in space group R-3m."]}, "run_times": {"this_property": ["HSE06 single point with band energies (8 atoms, 50 k-points, bands at 3 k-points): 8 s on 16 vCPUs (AMD EPYC).", "r²SCAN+SOC single point with band energies (8 atoms, 4×4×4 k-mesh, with a search for the band edges over many further k-points): 6 s on 16 vCPUs (AMD EPYC).", "Together these used 3.7 vCPU-minutes.", "Of these, the runs added for a study of the band edges with spin–orbit coupling (methods run: r²SCAN+SOC) used 96 vCPU-seconds.", "A calculation may also rest on runs that weren't added for it."]}}